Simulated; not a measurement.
{"subject": "Diffusion of C as an interstitial along the coincidence interface of NiAl(110) with Ru(0001)", "series": ["Interstitials diffusing along the coincidence interface of NiAl(110) with Ru(0001), in which the moving element changes", "Diffusion of C as an interstitial along interfaces of NiAl (CsCl type), in which the liner or cap changes"], "method": "Plane-wave PAW r²SCAN, at a cutoff of 480 eV, with no spin–orbit coupling, zero-point energy, tunnelling or entropy. The periodic cell has 172 sites and one defect, 8.1 Å from its images. Its size is fixed, as are the atoms at its second interface, 14.3 Å away through the NiAl and 8.7 Å on the other side. The perfect crystal's cell has 128 sites, and meshes that are about as dense. A learned potential proposed the defect's forms and the hops between them, some of several atoms at once, from 4.5 Å into the NiAl, where heights are negative, to 1.0 Å beyond the interface. The guest wasn't tried on the sites of the Ru or inside that, where it may lie lower. An optimiser of ours then relaxed on r²SCAN's forces the forms that might be lowest, and the forms and saddles of the lowest routes, aiming at 0.03 eV/Å, on 4 k-points and with a Gaussian smearing of 0.25 eV. Those runs had no spin. Hops in which atoms pass from site to site in a ring round the cell, or that take an antisite about half its width from the rest of the defect, were left out. Each relaxed hop was traced from end to end, in steps that move no atom by more than about 1 Å, so a short one may have no points but its ends and its top. No frequencies were calculated. Each energy is a single point on 25 k-points, with a search for lower electronic states, extrapolated from a smearing of 0.15 eV. There the program solves a few k-points and interpolates to the rest, and the search's trials take a coarser mesh. The other methods are such single points on r²SCAN's deciding structures, on 25 k-points, scaled to their own volume of NiAl: PBEsol (390 eV, lengths × 0.9993) and RPBE (390 eV, lengths × 1.0186). Lengths, charges and moments are r²SCAN's. A route is a chain of hops that carries C on without end, at least partly along the named direction, and its migration barrier is its highest point over that defect's lowest form. Each migration barrier counts from the lowest state in its own cell, so where the interface binds the mover it can have a higher one than the crystal and still carry more.", "known_errors": "In random cases without a gap, a second search, twice as hard and on another potential, changed the easiest direction's value by 0.03 eV on average (2% of the mean value), and by over 0.1 eV in 4 of 32, and the other direction's by 0.02 eV on average (1% of the mean value), and by over 0.1 eV in 3 of 32. In tests, mostly of metals' grain boundaries, a new search in a cell of about twice the area changed the easiest direction's value by 0.15 eV on average (8% of the mean value), and by over 0.1 eV in 7 of 12, and the other direction's by 0.13 eV on average (6% of the mean value), and by over 0.1 eV in 3 of 11. One ordered boundary or interface at 0 K isn't a real one, which is more disordered and has many routes.", "lab_check": "This sort missed its lab check, of activation energies along wires' interfaces. Differences between liners or caps were off by 0.39 eV, or 128% of their measured size. Real liners and caps are often amorphous, and ours are crystals.", "clean_interface": {"method": "r²SCAN", "surface_cells_of_wire_and_partner": [8, 15], "angle_between_their_shortest_lattice_vectors_deg": 30.0, "wire_strain_percent": 0, "partner_principal_strains_percent": [-0.2, -2.2], "wire_thickness_A": 14.3, "partner_thickness_A": 8.7, "wire_atoms_in_a_full_layer": 16, "wire_atoms_added_at_the_interface": 0, "wires_outer_layers": [{"atoms": 16, "spacing_from_the_partners_first_layer_A": 2.24}], "pairs_across_the_interface": {"Al-Ru": {"shortest_A": 2.43, "within_3.2_A": {"pairs_per_nm2": 25.9, "mean_A": 2.75}}, "Ni-Ru": {"shortest_A": 2.44, "within_3.24_A": {"pairs_per_nm2": 24.8, "mean_A": 2.77}}}, "work_of_separation_J_m2": 3.7, "work_of_parting_one_layer_within_the_wire_J_m2": 3.58, "found_by": "learned potentials' searches over translations and the number of the wire's formula units, with the lowest forms relaxed in r²SCAN. The orientation and termination were chosen, and the interface was kept sharp."}, "in_the_perfect_crystal": [{"defect": "C as an interstitial", "searched": {"PET-MAD": {"starts": 23, "forms": 2, "paths": 14}, "r²SCAN": {"forms": 2, "paths": 1}}, "forms": [{"form": "A", "C": {"neighbours_A": {"Al": [1.86, 1.86], "Ni": [1.95, 1.95, 1.95, 1.95]}, "next_atom_beyond_those_A": 3.22, "Voronoi_volume_A3": 7.1}, "over_the_lowest_form_eV": {"r²SCAN": 0.0}}, {"form": "B", "C": {"neighbours_A": {"Ni": [1.8, 1.8], "Al": [2.04, 2.04, 2.04, 2.04]}, "next_atom_beyond_those_A": 3.25, "Voronoi_volume_A3": 7.5, "Bader_charge_e": -2.45}, "over_the_lowest_form_eV": {"r²SCAN": 0.06}}], "main_hops": [{"hop": 1, "between_forms": ["B", "A"], "atoms_that_move_A": [["C", 1.43]], "C_at_the_top": {"neighbours_A": {"Ni": [1.85, 1.85], "Al": [1.92, 1.92]}, "next_atom_beyond_those_A": 2.41, "Voronoi_volume_A3": 7.9, "Bader_charge_e": -2.1}, "top_over_its_two_ends_eV": {"r²SCAN": [0.37, 0.43]}, "top_over_the_lowest_form_eV": {"r²SCAN": 0.43}}], "lowest_route_in_any_direction": {"hops_in_a_repeat": 2, "repeat_A": 2.86, "highest_hop": 1, "migration_barrier_eV": {"r²SCAN": 0.43, "PBEsol": 0.42, "RPBE": 0.41}}}], "at_the_interface": [{"defect": "C as an interstitial", "searched": {"PET-MAD": {"starts": 224, "forms": 66, "paths": 124}, "r²SCAN": {"forms": 9, "paths": 10, "further_tops_looked_at": 4}}, "forms": [{"form": "A", "C": {"height_A": -0.08, "neighbours_A": {"Ni": [1.89, 1.94], "Ru": [1.93, 2.04, 2.04], "Al": [2.35, 2.35]}, "next_atom_beyond_those_A": 3.15, "Voronoi_volume_A3": 8.0, "Bader_charge_e": -1.14}, "over_the_lowest_form_eV": {"r²SCAN": 0.0}}, {"form": "B", "C": {"height_A": -0.0, "neighbours_A": {"Ni": [1.87, 1.92], "Ru": [1.96, 1.97, 1.97]}, "next_atom_beyond_those_A": 2.49, "Voronoi_volume_A3": 8.1, "Bader_charge_e": -1.0}, "over_the_lowest_form_eV": {"r²SCAN": 0.06}}, {"form": "C", "C": {"height_A": -0.2, "neighbours_A": {"Ni": [1.88, 1.89], "Ru": [1.97, 2.09, 2.09], "Al": [2.3, 2.3]}, "next_atom_beyond_those_A": 2.99, "Voronoi_volume_A3": 8.1, "Bader_charge_e": -1.22}, "over_the_lowest_form_eV": {"r²SCAN": 0.32}}, {"form": "D", "C": {"height_A": 0.03, "neighbours_A": {"Ni": [1.86], "Ru": [1.92, 1.96, 2.0], "Al": [2.03, 2.24]}, "next_atom_beyond_those_A": 3.06, "Voronoi_volume_A3": 8.2, "Bader_charge_e": -1.33}, "over_the_lowest_form_eV": {"r²SCAN": 0.44}}, {"form": "E", "C": {"height_A": -0.02, "neighbours_A": {"Ni": [1.8, 2.03], "Ru": [1.89, 1.98, 2.07], "Al": [2.29]}, "next_atom_beyond_those_A": 2.9, "Voronoi_volume_A3": 8.3, "Bader_charge_e": -1.01}, "over_the_lowest_form_eV": {"r²SCAN": 0.55}}, {"form": "F", "C": {"height_A": 0.02, "neighbours_A": {"Ru": [1.89, 2.02, 2.04], "Ni": [1.95, 2.1], "Al": [1.97]}, "next_atom_beyond_those_A": 3.01, "Voronoi_volume_A3": 8.2, "Bader_charge_e": -1.22}, "atoms_between_sites": ["Al", "C"], "over_the_lowest_form_eV": {"r²SCAN": 0.79}}, {"form": "G", "C": {"height_A": -0.08, "neighbours_A": {"Ni": [1.84], "Ru": [1.94, 1.98, 2.03], "Al": [2.01, 2.16]}, "next_atom_beyond_those_A": 3.01, "Voronoi_volume_A3": 8.1, "Bader_charge_e": -1.41}, "over_the_lowest_form_eV": {"r²SCAN": 0.85}}, {"form": "H", "C": {"height_A": -0.17, "neighbours_A": {"Ni": [1.8, 2.17], "Ru": [1.88, 2.16, 2.16], "Al": [2.21, 2.22]}, "next_atom_beyond_those_A": 3.03, "Voronoi_volume_A3": 8.1, "Bader_charge_e": -1.34}, "over_the_lowest_form_eV": {"r²SCAN": 1.16}}], "main_hops": [{"hop": 1, "between_forms": ["E", "G"], "atoms_that_move_A": [["C", 1.76]], "C_at_the_top": {"height_A": -0.09, "neighbours_A": {"Ni": [1.78], "Ru": [1.88, 1.93], "Al": [2.1, 2.23]}, "next_atom_beyond_those_A": 2.57, "Voronoi_volume_A3": 8.5, "Bader_charge_e": -1.31}, "top_over_its_two_ends_eV": {"r²SCAN": [0.59, 0.29]}, "top_over_the_lowest_form_eV": {"r²SCAN": 1.14}}, {"hop": 2, "between_forms": ["E", "G"], "atoms_that_move_A": [["C", 1.44]], "C_at_the_top": {"height_A": -0.08, "neighbours_A": {"Ni": [1.78], "Ru": [1.88, 1.93], "Al": [2.1, 2.24]}, "next_atom_beyond_those_A": 2.57, "Voronoi_volume_A3": 8.5, "Bader_charge_e": -1.29}, "top_over_its_two_ends_eV": {"r²SCAN": [0.6, 0.29]}, "top_over_the_lowest_form_eV": {"r²SCAN": 1.14}}, {"hop": 3, "between_forms": ["G", "D"], "atoms_that_move_A": [["C", 1.53]], "C_at_the_top": {"height_A": -0.25, "neighbours_A": {"Ni": [1.96, 2.26], "Ru": [1.96, 1.98, 2.48], "Al": [1.97, 2.02]}, "next_atom_beyond_those_A": 2.91, "Voronoi_volume_A3": 8.0, "Bader_charge_e": -1.59}, "top_over_its_two_ends_eV": {"r²SCAN": [0.33, 0.74]}, "top_over_the_lowest_form_eV": {"r²SCAN": 1.18}}, {"hop": 4, "between_forms": ["D", "B"], "atoms_that_move_A": [["C", 2.49]], "C_at_the_top": {"height_A": -0.09, "neighbours_A": {"Ni": [1.75], "Ru": [1.87, 1.95], "Al": [2.11]}, "next_atom_beyond_those_A": 2.33, "Voronoi_volume_A3": 8.5, "Bader_charge_e": -1.24}, "top_over_its_two_ends_eV": {"r²SCAN": [0.83, 1.21]}, "top_over_the_lowest_form_eV": {"r²SCAN": 1.27}}, {"hop": 5, "between_forms": ["H", "D"], "atoms_that_move_A": [["C", 2.26]], "C_at_the_top": {"height_A": -0.32, "neighbours_A": {"Ni": [1.85, 1.98], "Ru": [1.88], "Al": [2.01]}, "next_atom_beyond_those_A": 2.21, "Voronoi_volume_A3": 8.3, "Bader_charge_e": -1.36}, "top_over_its_two_ends_eV": {"r²SCAN": [0.24, 0.97]}, "top_over_the_lowest_form_eV": {"r²SCAN": 1.4}}, {"hop": 6, "between_forms": ["G", "F"], "atoms_that_move_A": [["C", 1.52]], "C_at_the_top": {"height_A": -0.03, "neighbours_A": {"Ni": [1.85], "Ru": [1.86, 1.94], "Al": [1.95]}, "next_atom_beyond_those_A": 2.41, "Voronoi_volume_A3": 8.5, "Bader_charge_e": -1.21}, "top_over_its_two_ends_eV": {"r²SCAN": [0.59, 0.65]}, "top_over_the_lowest_form_eV": {"r²SCAN": 1.44}}, {"hop": 7, "between_forms": ["H", "C"], "atoms_that_move_A": [["C", 2.25]], "C_at_the_top": {"height_A": -0.06, "neighbours_A": {"Ni": [1.77, 2.19], "Ru": [1.87, 1.97, 2.32], "Al": [2.16]}, "next_atom_beyond_those_A": 2.8, "Voronoi_volume_A3": 8.4, "Bader_charge_e": -1.09}, "top_over_its_two_ends_eV": {"r²SCAN": [0.29, 1.14]}, "top_over_the_lowest_form_eV": {"r²SCAN": 1.45}}, {"hop": 8, "between_forms": ["F", "A"], "atoms_that_move_A": [["C", 2.83]], "C_at_the_top": {"height_A": 0.02, "neighbours_A": {"Ni": [1.74], "Ru": [1.84, 1.94, 2.28], "Al": [2.18]}, "next_atom_beyond_those_A": 2.6, "Voronoi_volume_A3": 8.7, "Bader_charge_e": -1.08}, "top_over_its_two_ends_eV": {"r²SCAN": [1.12, 1.91]}, "top_over_the_lowest_form_eV": {"r²SCAN": 1.91}}], "lowest_route_along_[001]": {"highest_hop": 8, "migration_barrier_eV": {"r²SCAN": 1.91, "PBEsol": 1.95, "RPBE": 1.69}}, "lowest_route_along_[1-10]": {"hops_in_a_repeat": 6, "repeat_A": {"[001]": 0.0, "[1-10]": 8.1}, "highest_hop": 4, "migration_barrier_eV": {"r²SCAN": 1.27, "PBEsol": 1.34, "RPBE": 1.15}}}], "result": {"in the perfect crystal": {"migration_barrier_eV": {"r²SCAN": 0.43, "PBEsol": 0.42, "RPBE": 0.41}}, "along [001]": {"migration_barrier_eV": {"r²SCAN": 1.91, "PBEsol": 1.95, "RPBE": 1.69}}, "along [1-10]": {"migration_barrier_eV": {"r²SCAN": 1.27, "PBEsol": 1.34, "RPBE": 1.15}}, "segregation_energy_eV_negative_if_bound": {"r²SCAN": -2.37, "PBEsol": -2.41, "RPBE": -2.21}, "easiest_top_over_the_lowest_state_in_the_perfect_crystal_eV": {"r²SCAN": -1.1, "PBEsol": -1.07, "RPBE": -1.07}, "easiest_direction_less_the_perfect_crystal_eV": {"r²SCAN": 0.84, "PBEsol": 0.92, "RPBE": 0.74}, "agreement": "The methods agree on the sign. In r²SCAN, PBEsol and RPBE the migration barrier is higher along the interface. They span 0.18 eV, or 20% of the largest.", "with_the_segregation_energy_counted": {"about": "That difference plus the segregation energy is the change in the activation energy of the flux that this defect carries, while it's dilute and in equilibrium with the perfect crystal. A strongly bound one soon fills its sites, and then gains less. Another defect may carry more.", "easiest_direction_less_the_perfect_crystal_eV": {"r²SCAN": -1.53, "PBEsol": -1.49, "RPBE": -1.47}, "agreement": "The methods agree on the sign. In r²SCAN, PBEsol and RPBE that flux has a lower activation energy along the interface. They span 0.06 eV, or 4% of the largest."}, "log10_rates": {"about": "The common logarithm of (kT/h) exp(−E/kT), per second, with that migration barrier as E. The prefactor is assumed, and entropies and correlation are left out, so it may be off by a few powers of ten. It's for a defect that is already there.", "at_100_C": {"easiest direction": {"r²SCAN": -4.3, "PBEsol": -5.2, "RPBE": -2.6, "spread": 2.6}, "perfect crystal": {"r²SCAN": 7.1, "PBEsol": 7.2, "RPBE": 7.4, "spread": 0.3}}, "at_400_C": {"easiest direction": {"r²SCAN": 3.6, "PBEsol": 3.1, "RPBE": 4.5, "spread": 1.4}, "perfect crystal": {"r²SCAN": 9.9, "PBEsol": 10.0, "RPBE": 10.1, "spread": 0.2}}}}, "structures": {"of": "C as an interstitial, at the interface, relaxed in r²SCAN", "cell_A": [[0.0, 8.0993, 0.0], [-11.4542, -4.0497, 0.0], [-1.27, 0.0, 22.9982]], "interface_at_z_A": 11.5, "symbols": "Ni Al Ni Al Ni Al Ni Al Ni Al Ni Al Ni Al Ni Al Ru Ru Ru Ru Ru Ru Ru Ru Ru Ru Ru Ru Ru Ru Ru Ni Al Ni Al Ni Al Ni Al Ni Al Ni Al Ni Al Ni Al Ni Al Ni Al Ni Al Ni Al Ni Al Ni Al Ni Al Ni Al Ni Al Ni Al Ni Al Ni Al Ni Al Ni Al Ni Al Ni Al Ni Al Ni Al Ni Al Ni Al Ni Al Ni Al Ni Al Ni Al Ni Al Ni Al Ni Al Ni Al Ni Al Ni Al Ni Al Ni Al Ni Al Ni Al Ni Al Ni Al Ni Al Ni Al Ni Al Ni Al Ru Ru Ru Ru Ru Ru Ru Ru Ru Ru Ru Ru Ru Ru Ru Ru Ru Ru Ru Ru Ru Ru Ru Ru Ru Ru Ru Ru Ru Ru Ru Ru Ru Ru Ru Ru Ru Ru Ru Ru Ru Ru Ru Ru Ru C", "lowest_form_A": [[1.39, -4.05, 21.4], [2.85, -2.01, 21.18], [1.53, 0.0, 21.22], [2.85, -6.09, 21.18], [4.17, -4.05, 21.22], [5.68, -2.18, 21.18], [4.36, 0.0, 21.38], [5.68, 2.18, 21.18], [7.34, -4.05, 21.25], [8.58, -1.8, 21.19], [6.9, 0.0, 21.21], [8.58, 1.8, 21.19], [9.78, -4.05, 21.24], [0.02, -6.21, 21.17], [10.26, 0.0, 21.19], [0.02, -1.89, 21.17], [-0.58, 0.0, 19.01], [8.52, -2.78, 18.96], [1.63, -6.74, 18.97], [-0.68, -5.37, 18.95], [8.53, 0.0, 19.09], [3.96, -5.38, 18.97], [1.66, -4.05, 18.96], [-0.68, -2.73, 18.95], [8.52, 2.78, 18.96], [6.16, -4.05, 19.04], [3.96, -2.72, 18.97], [1.63, -1.36, 18.97], [6.27, -1.28, 18.96], [3.89, 0.0, 18.99], [6.27, 1.28, 18.96], [2.68, -2.0, 0.23], [4.13, 0.0, 0.26], [2.68, -6.1, 0.23], [4.12, -4.05, 0.28], [5.56, -2.04, 0.23], [7.0, 0.0, 0.31], [5.56, -6.05, 0.23], [7.0, -4.05, 0.21], [8.42, -2.01, 0.2], [9.85, 0.0, 0.21], [8.42, 2.02, 0.2], [9.84, -4.05, 0.3], [11.27, -2.01, 0.2], [1.24, -4.05, 0.3], [11.27, 2.02, 0.2], [1.23, 0.0, 0.2], [2.67, 0.0, 2.24], [4.11, -6.07, 2.27], [2.68, -4.05, 2.29], [4.11, -2.02, 2.27], [5.54, 0.0, 2.28], [6.98, 2.03, 2.26], [5.56, -4.05, 2.26], [6.98, -2.03, 2.26], [8.43, 0.0, 2.27], [9.84, 2.03, 2.26], [8.4, -4.05, 2.28], [9.84, -2.02, 2.26], [11.26, 0.0, 2.27], [1.24, -2.02, 2.26], [11.28, -4.05, 2.26], [1.24, -6.08, 2.26], [2.68, -6.07, 4.29], [4.12, -4.05, 4.3], [2.68, -2.03, 4.29], [4.1, 0.0, 4.28], [5.54, 2.02, 4.29], [6.97, -4.05, 4.3], [5.54, -2.02, 4.29], [6.98, 0.0, 4.28], [8.4, 2.03, 4.29], [9.83, -4.05, 4.28], [8.4, -2.02, 4.29], [9.84, 0.0, 4.29], [-0.19, -2.02, 4.28], [1.25, 0.0, 4.27], [-0.19, -6.08, 4.28], [1.24, -4.05, 4.29], [2.68, -4.05, 6.31], [4.11, -2.03, 6.32], [2.66, 0.0, 6.3], [4.11, -6.07, 6.32], [5.55, -4.05, 6.36], [6.98, -2.03, 6.32], [5.54, 0.0, 6.28], [6.98, 2.03, 6.32], [8.4, -4.05, 6.31], [9.83, -2.02, 6.31], [8.42, 0.0, 6.3], [9.83, 2.02, 6.32], [-0.19, 0.0, 6.28], [1.23, -6.07, 6.31], [-0.21, -4.05, 6.31], [1.23, -2.02, 6.31], [2.66, -2.01, 8.35], [4.1, 0.0, 8.27], [2.66, -6.09, 8.35], [4.08, -4.05, 8.35], [5.54, -2.04, 8.36], [7.0, 0.0, 8.26], [5.55, 2.05, 8.36], [7.0, -4.05, 8.39], [8.41, -2.01, 8.38], [9.83, 0.0, 8.37], [8.41, 2.02, 8.37], [9.84, -4.05, 8.28], [-0.22, -6.06, 8.36], [1.22, -4.05, 8.28], [-0.21, -2.04, 8.36], [1.19, 0.0, 8.31], [2.64, 0.0, 10.27], [4.11, -5.99, 10.37], [2.54, -4.05, 10.27], [4.11, -2.1, 10.38], [5.6, 0.01, 10.14], [6.95, 2.14, 10.42], [5.49, -4.05, 10.37], [6.95, -2.13, 10.42], [8.2, 0.0, 10.38], [9.81, 1.83, 10.4], [8.62, -4.04, 10.32], [9.81, -1.82, 10.41], [0.03, -4.05, 10.38], [1.23, -1.88, 10.38], [-0.36, 0.0, 10.36], [1.23, -6.21, 10.38], [0.92, 0.0, 12.59], [10.11, -2.76, 12.64], [3.18, 1.37, 12.58], [0.9, -5.32, 12.64], [10.04, 0.0, 12.53], [5.53, -5.37, 12.64], [3.28, -4.05, 12.61], [0.9, -2.78, 12.64], [10.11, 2.77, 12.64], [7.75, -4.04, 12.62], [5.52, -2.73, 12.64], [3.18, -1.36, 12.58], [7.83, -1.34, 12.64], [5.61, 0.0, 12.68], [7.83, 1.35, 12.64], [-0.6, 0.0, 14.78], [8.54, -2.71, 14.72], [1.66, -6.75, 14.74], [-0.63, -5.39, 14.72], [8.53, 0.0, 14.78], [3.96, -5.41, 14.73], [1.7, -4.05, 14.74], [-0.63, -2.7, 14.72], [8.54, 2.71, 14.72], [6.23, -4.05, 14.77], [3.96, -2.68, 14.73], [1.66, -1.35, 14.74], [6.26, -1.35, 14.75], [3.95, 0.0, 14.77], [6.26, 1.36, 14.75], [0.92, 0.0, 16.86], [10.07, -2.7, 16.88], [3.19, 1.35, 16.87], [0.9, -5.39, 16.87], [10.06, 0.0, 16.82], [5.49, -5.4, 16.88], [3.21, -4.05, 16.87], [0.9, -2.71, 16.87], [10.07, 2.71, 16.88], [7.75, -4.05, 16.84], [5.49, -2.69, 16.88], [3.19, -1.35, 16.87], [7.79, -1.35, 16.88], [5.47, 0.0, 16.9], [7.79, 1.36, 16.88], [4.14, -8.09, 11.42]], "top_of_the_easiest_route_A": [[1.39, -4.05, 21.4], [2.85, -2.01, 21.18], [1.53, 0.0, 21.22], [2.85, -6.09, 21.18], [4.17, -4.05, 21.22], [5.68, -2.18, 21.18], [4.36, 0.0, 21.38], [5.68, 2.18, 21.18], [7.34, -4.05, 21.25], [8.58, -1.8, 21.19], [6.9, 0.0, 21.21], [8.58, 1.8, 21.19], [9.78, -4.05, 21.24], [0.02, -6.21, 21.17], [10.26, 0.0, 21.19], [0.02, -1.89, 21.17], [-0.58, 0.0, 19.01], [8.52, -2.78, 18.96], [1.63, -6.74, 18.97], [-0.68, -5.37, 18.95], [8.53, 0.0, 19.09], [3.96, -5.38, 18.97], [1.66, -4.05, 18.96], [-0.68, -2.73, 18.95], [8.52, 2.78, 18.96], [6.16, -4.05, 19.04], [3.96, -2.72, 18.97], [1.63, -1.36, 18.97], [6.27, -1.28, 18.96], [3.89, 0.0, 18.99], [6.27, 1.28, 18.96], [2.66, -2.04, 0.23], [4.11, -0.04, 0.25], [2.66, -6.13, 0.23], [4.1, -4.09, 0.27], [5.53, -2.08, 0.23], [6.98, -0.05, 0.31], [5.54, -6.09, 0.23], [6.98, -4.08, 0.21], [8.41, -2.05, 0.2], [9.82, -0.03, 0.21], [8.39, 1.98, 0.2], [9.82, -4.1, 0.3], [11.24, -2.05, 0.2], [1.22, -4.09, 0.29], [11.26, 1.98, 0.2], [1.21, -0.03, 0.2], [2.63, -0.08, 2.24], [4.08, -6.16, 2.26], [2.64, -4.14, 2.27], [4.07, -2.11, 2.26], [5.51, -0.09, 2.27], [6.95, 1.94, 2.26], [5.52, -4.13, 2.25], [6.95, -2.11, 2.25], [8.39, -0.09, 2.27], [9.81, 1.94, 2.26], [8.37, -4.14, 2.27], [9.8, -2.11, 2.25], [11.22, -0.09, 2.26], [1.21, -2.1, 2.26], [11.24, -4.14, 2.27], [1.2, -6.16, 2.25], [2.63, -6.19, 4.27], [4.07, -4.17, 4.27], [2.63, -2.15, 4.28], [4.04, -0.12, 4.28], [5.49, 1.9, 4.28], [6.91, -4.17, 4.29], [5.48, -2.14, 4.28], [6.92, -0.12, 4.27], [8.35, 1.91, 4.29], [9.78, -4.17, 4.29], [8.35, -2.14, 4.28], [9.78, -0.12, 4.28], [-0.24, -2.14, 4.29], [1.2, -0.12, 4.28], [-0.24, -6.19, 4.28], [1.19, -4.17, 4.27], [2.63, -4.2, 6.26], [4.03, -2.18, 6.32], [2.6, -0.15, 6.31], [4.04, -6.23, 6.3], [5.46, -4.2, 6.32], [6.88, -2.19, 6.3], [5.46, -0.15, 6.29], [6.9, 1.87, 6.31], [8.32, -4.21, 6.3], [9.75, -2.18, 6.29], [8.31, -0.15, 6.28], [9.76, 1.87, 6.31], [-0.25, -0.13, 6.32], [1.18, -6.24, 6.3], [-0.26, -4.2, 6.27], [1.18, -2.17, 6.31], [2.57, -2.21, 8.39], [4.02, -0.2, 8.3], [2.6, -6.3, 8.36], [4.0, -4.25, 8.35], [5.44, -2.25, 8.36], [6.86, -0.2, 8.3], [5.45, 1.84, 8.34], [6.88, -4.26, 8.34], [8.28, -2.23, 8.32], [9.69, -0.2, 8.27], [8.3, 1.8, 8.36], [9.75, -4.26, 8.29], [-0.29, -6.3, 8.32], [1.2, -4.26, 8.2], [-0.26, -2.24, 8.36], [1.15, -0.19, 8.36], [2.79, -0.16, 10.38], [4.08, -6.18, 10.39], [2.42, -4.32, 10.25], [3.98, -2.35, 10.44], [5.41, -0.31, 10.22], [6.78, 1.82, 10.41], [5.48, -4.23, 10.35], [6.88, -2.29, 10.4], [8.15, -0.18, 10.36], [9.7, 1.67, 10.38], [8.37, -4.36, 10.26], [9.6, -2.15, 10.34], [-0.2, -4.48, 10.03], [1.19, -1.98, 10.4], [-0.52, -0.18, 10.39], [1.16, -6.49, 10.41], [0.98, 0.01, 12.54], [10.15, -2.76, 12.65], [3.2, 1.32, 12.63], [0.95, -5.3, 12.58], [10.04, -0.07, 12.51], [5.53, -5.4, 12.63], [3.31, -4.04, 12.58], [1.04, -2.66, 12.8], [10.12, 2.75, 12.63], [7.78, -4.01, 12.62], [5.53, -2.7, 12.6], [3.23, -1.29, 12.65], [7.82, -1.36, 12.62], [5.55, 0.06, 12.63], [7.87, 1.36, 12.61], [-0.58, -0.0, 14.78], [8.57, -2.69, 14.72], [1.67, -6.71, 14.73], [-0.6, -5.38, 14.71], [8.55, 0.01, 14.76], [3.98, -5.39, 14.73], [1.73, -4.05, 14.78], [-0.61, -2.68, 14.78], [8.56, 2.72, 14.71], [6.25, -4.04, 14.73], [3.98, -2.68, 14.75], [1.71, -1.29, 14.82], [6.27, -1.33, 14.71], [3.99, 0.02, 14.72], [6.29, 1.36, 14.74], [0.93, 0.03, 16.86], [10.08, -2.7, 16.88], [3.2, 1.36, 16.87], [0.91, -5.38, 16.89], [10.07, -0.0, 16.82], [5.51, -5.4, 16.86], [3.22, -4.04, 16.88], [0.92, -2.7, 16.89], [10.08, 2.72, 16.89], [7.76, -4.04, 16.83], [5.51, -2.69, 16.86], [3.22, -1.34, 16.89], [7.8, -1.34, 16.87], [5.48, 0.01, 16.88], [7.8, 1.36, 16.89], [11.5, 0.62, 11.41]]}, "run_times": ["search for forms and paths on the learned potential PET-MAD (173 atoms): 3,126 s on 16 vCPUs (AMD EPYC).", "r²SCAN relaxations of forms, paths and saddles in the DFT code, 23 runs (129 to 173 atoms): 222 to 5,065 s each on 8 vCPUs (AMD EPYC, AMD EPYC 9755, Intel Xeon, Intel Xeon 6975P-C).", "search for forms and paths on the learned potential PET-MAD, 7 runs (129 to 173 atoms): 2 to 452 s each on 8 vCPUs (AMD EPYC, Intel Xeon).", "r²SCAN single point, with a search for lower electronic states, in the DFT code, 16 runs (173 atoms): 62 to 77 s each on one H100.", "PBEsol stresses of the perfect crystal, for its lattice, in the DFT code (2 atoms): 5 s on 16 vCPUs (AMD EPYC).", "PBEsol single point, with a search for lower electronic states, in the DFT code, 7 runs (129 to 173 atoms): 22 to 47 s each on one H100.", "RPBE stresses of the perfect crystal, for its lattice, in the DFT code (2 atoms): 7 s on 16 vCPUs (AMD EPYC).", "RPBE single point, with a search for lower electronic states, in the DFT code, 7 runs (129 to 173 atoms): 19 to 35 s each on one H100.", "r²SCAN single point, with a search for lower electronic states, in the DFT code, 2 runs (128 to 172 atoms): 32 to 59 s each on one H200.", "r²SCAN single point, with a search for lower electronic states, in the DFT code, 3 runs (129 atoms): 218 to 463 s each on 16 vCPUs (AMD EPYC 9R45, Intel Xeon).", "PBEsol single point, with a search for lower electronic states, in the DFT code (128 atoms): 17 s on one H200.", "RPBE single point, with a search for lower electronic states, in the DFT code (128 atoms): 20 s on one H200."]}